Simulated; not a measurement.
{"solid": "RuBr3", "about": "A crystal that was tested as a rival to conductors in their atomic layer deposition. It may be unstable, or no solid at these temperatures. It was relaxed from 2 structures of databases, of which the lowest goes on, with no shaking. No other forms were searched, so this needn't be the lowest or the usual one.", "method": "Plane-wave PAW DFT, with no Hubbard U or spin–orbit coupling. rev-vdW-DF2 made the structures, and the other functionals are single points on those. Each energy had a search for lower electronic states, and is extrapolated to no smearing. optB88-vdW is close kin to rev-vdW-DF2, so their agreement shows little, and RPBE has no dispersion, which leaves layered and molecular crystals strained or unbound. Every functional's thermal terms come from rev-vdW-DF2's harmonic phonons (by phonopy), at a fixed volume, with no electronic, magnetic or configurational entropy. Melting, sublimation and other changes of phase are ignored.", "lab_check": "This sort of solid hasn't been checked against measurements here.", "formation_in_eV_an_atom": {"from": "solid Ru and Br₂ as an ideal gas at 1 bar", "static_energy": {"rev-vdW-DF2": -0.528, "r²SCAN+rVV10": -0.639, "optB88-vdW": -0.598, "RPBE": -0.268}, "agreement_on_that": "The methods agree on the sign, and range over 0.37 eV an atom, or 73% of their mean.", "enthalpy_at_298_K": {"rev-vdW-DF2": -0.513, "r²SCAN+rVV10": -0.624, "optB88-vdW": -0.583, "RPBE": -0.254}, "free_energy_at_200_°C": {"rev-vdW-DF2": -0.218, "r²SCAN+rVV10": -0.329, "optB88-vdW": -0.288, "RPBE": 0.042}, "free_energy_at_300_°C": {"rev-vdW-DF2": -0.157, "r²SCAN+rVV10": -0.269, "optB88-vdW": -0.228, "RPBE": 0.102}, "free_energy_at_400_°C": {"rev-vdW-DF2": -0.098, "r²SCAN+rVV10": -0.21, "optB88-vdW": -0.168, "RPBE": 0.161}}, "in_rev-vdW-DF2": {"space_group": "P6_3/mcm (193)", "begun_in": "Pmmn", "volume_in_Å³_an_atom": 26.57, "shortest_distances_in_Å": {"Br–Ru": 2.505, "Ru–Ru": 2.911}, "structure": {"cell": {"a_Å": 5.822, "b_Å": 11.251, "c_Å": 6.489, "alpha": 90.0, "beta": 90.0, "gamma": 90.0}, "fractional_positions": "Ru 0.7500 0.5000 0.2500; Ru 0.2500 0.0000 0.7500; Ru 0.2500 0.5000 0.2500; Ru 0.7500 0.0000 0.7500; Br 0.0000 0.5000 0.9358; Br 0.5000 0.0000 0.0642; Br 0.5000 0.5000 0.5642; Br 0.0000 0.0000 0.4358; Br 0.0000 0.3430 0.4071; Br 0.5000 0.1570 0.5929; Br 0.0000 0.6570 0.4071; Br 0.5000 0.8430 0.5929; Br 0.0000 0.1570 0.9070; Br 0.5000 0.3430 0.0930; Br 0.0000 0.8430 0.9070; Br 0.5000 0.6570 0.0930"}, "other_forms": [{"space_group": "P6_3/mcm (193)", "higher_by_eV_an_atom": 0.003}], "phonons": {"atoms_in_the_supercell": 32, "highest_in_cm⁻¹_with_no_LO–TO_splitting": 251, "zero_point_energy_in_eV_an_atom": 0.027, "entropy_at_298_K_in_J/K_a_mole_of_formula_units": 154.3}}, "moments_in_μB": {"r²SCAN+rVV10": {"largest_on_an_atom": 0.16, "net_a_formula_unit": 0.25}}, "doubts": ["Only collinear magnetic orders that fit this cell were searched. Without a U these functionals describe such a salt's open d shells poorly.", "Some of these results are doubtful; see the notes after them."], "notes_on_the_results": {"doubts": ["0.3% of its modes are imaginary, down to 20i cm⁻¹, so either this structure would distort or the supercell or its k-mesh is too small. They count as 50 cm⁻¹, which makes its entropy doubtful."]}, "run_times": ["rev-vdW-DF2 relaxation of a crystal, 2 runs (8 to 16 atoms): 8 to 12 s each on 16 vCPUs (AMD EPYC).", "rev-vdW-DF2 single point, with a search for lower electronic states, 2 runs (8 to 16 atoms): 12 to 43 s each on 16 vCPUs (AMD EPYC).", "r²SCAN+rVV10 single point, with a search for lower electronic states (16 atoms): 59 s on 16 vCPUs (AMD EPYC).", "optB88-vdW single point, with a search for lower electronic states (16 atoms): 56 s on 16 vCPUs (AMD EPYC).", "RPBE single point, with a search for lower electronic states (16 atoms): 31 s on 16 vCPUs (AMD EPYC).", "rev-vdW-DF2 forces for phonopy's finite displacements, in the DFT code (32 atoms): 31 s on 16 vCPUs (AMD EPYC)."]}